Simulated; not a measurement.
{"material": "R-3m RbSmSe₂(10-14) on F-43m CdTe(110)", "family": "junctions of semiconductors and insulators", "design": {"substrate": "CdTe", "film": "RbSmSe2", "fit": 1}, "method": "One abrupt interface between two stoichiometric slabs in vacuum, at 0 K, with the film strained to the substrate. Indices are on the axes of each space group's standard setting. Each crystal was relaxed beforehand in r²SCAN+rVV10 in VASP. The learned potential PET-MAD ranked its faces and endings, and with D3 chose the arrangement, and but for magnetic metals and some other magnets set the film's thinning and inner displacements and each slab's far face, which DFT holds as they are. r²SCAN+rVV10 in our DFT code (PAW, 480 eV, dipole correction) relaxed up to 6 Å on each side of the interface, and the same atoms of each slab alone, for up to three pairs of endings. The values are those of the pair with the highest work of separation less the cost of its two cuts, which is the potential's less what the bare slabs gain in DFT. Band edges are those of the unstrained bulk crystals in HSE06, plus any spin–orbit shift from r²SCAN in VASP, lined up by the atoms' potentials in each slab's middle, and followed to the interface along any field there.", "check_against_measurements": {"summary": "The valence offsets were compared with published measurements on 103 pairs, whatever face was measured, and the conduction offsets on 40, many of them derived from measured gaps. They were 0.91 and 0.93 eV off (root mean square). Half of the valence offsets were within 0.38 eV, but 19 missed by over 1 eV, and the worst by 3.9 eV. Sorted afterwards, those with a face that is said to be made neutral by a partly filled plane, or with a warning of a field, did no better than predicting no change, and those with a gap of over 6 eV were about 1.2 eV off. The work and the dipole are unchecked. About a fifth of the library was added after this comparison: most of its magnets, ordered alloys and semimetals, every crystal of over 24 atoms, and those with Pr, Nd or a noble gas.", "properties": {"valence offset": {"bar": "missed, with a mean error in a change of 0.92 eV, against a bar of 0.35 and 1.76 for predicting no change", "least_change_taken_as_resolved": "0.95 eV"}, "conduction offset": {"bar": "missed, with a mean error in a change of 0.70 eV, against a bar of 0.35 and 1.42 for predicting no change", "least_change_taken_as_resolved": "0.95 eV"}}}, "known_limit": "Where our DFT code holds a lanthanide's 4f shell in the core, it uses pslibrary's PAW files with an added f projector. That projector was set by agreement with VASP, so a repeat in VASP isn't wholly independent. Our DFT code often warns that a k-mesh, which is shifted off Γ, lacks the crystal's symmetry. For 107 bulk crystals with that warning, the HSE06 gaps were within 0.1 eV of VASP's. Its effect on the slabs is untested.", "warnings": ["The 4f electrons of Sm are held in the core, as for a trivalent atom, by pslibrary's PAW files with an added f projector that was set by agreement with VASP.", "Nothing tests how far the two crystals would react in time, or whether this interface could be grown. Other faces, endings or oxygen contents can give very different values."], "substrate": {"formula": "CdTe", "space_group": "F-43m", "lattice_lengths_A": [6.527, 6.527, 6.527], "face": "(110)", "cells_in_the_ending": 1, "outer_planes_before_relaxing": "CdTe, CdTe at 2.3 Å", "on_the_relaxed_bare_face": "each element's outermost atom lies at a depth of 0.0 Å for Te and 0.8 Å for Cd", "hse06_gap_eV": 1.29, "r2scan_rvv10_gap_without_spin_orbit_coupling_eV": 1.17, "spin_orbit_coupling_included": true, "bare_ionisation_energy_eV": 5.46, "bare_electron_affinity_eV": 4.17}, "film": {"formula": "RbSmSe2", "space_group": "R-3m", "lattice_lengths_A": [4.289, 4.289, 23.726], "face": "(10-14)", "cells_in_the_ending": 1, "outer_planes_before_relaxing": "RbSmSe, Se at 0.4 Å", "on_the_relaxed_bare_face": "each element's outermost atom lies at a depth of 0.0 Å for Rb, 0.0 Å for Se and 0.5 Å for Sm", "note": "The lattice lengths are the unstrained crystal's, and the bare levels the strained film's.", "hse06_gap_eV": 2.51, "r2scan_rvv10_gap_without_spin_orbit_coupling_eV": 2.19, "spin_orbit_coupling_included": true, "bare_ionisation_energy_eV": 4.89, "bare_electron_affinity_eV": 2.38}, "fit": "3 cells of RbSmSe₂(10-14) on 4 of CdTe(110), with [20-2-1] along [1-10], in 120.5 Å² and 152 atoms; the film is strained by +1.5% and −1.1% in the plane and +0.2% along its normal", "values": {"valence_offset_eV": -0.21, "conduction_offset_eV": 1.01, "work_of_separation_J_per_m2": 0.38, "shortest_distance_across_A": 2.7, "interface_dipole_eV": -0.77, "alignment": "straddling (type I), with the lower conduction edge in CdTe and the higher valence edge in CdTe"}, "standard_errors": {}, "definitions": {"valence_offset_eV": "The film's valence edge less the substrate's.", "conduction_offset_eV": "The film's conduction edge less the substrate's.", "work_of_separation_J_per_m2": "The energy to part the interface into two relaxed slabs, with the film still strained.", "shortest_distance_across_A": "The shortest distance between an atom of the substrate and one of the film.", "interface_dipole_eV": "How far joining raises the film's levels against the substrate's, from where a common vacuum level puts them."}, "search": ["the learned potential PET-MAD, with D3's dispersion, relaxed 32 placings, and has a work of separation of 0.42 J/m² for this one", "CdTe ends, before relaxing and in one cell of its face, in CdTe, CdTe at 2.3 Å", "RbSmSe₂ ends, before relaxing and in one cell of its face, in RbSmSe, Se at 0.4 Å", "the potential has no spin, and was given Y in place of Sm"], "other_endings": [], "bonding": "shortest distance across 2.70 Å (Se–Cd, the film's atom first); contacts within 1.17 times their covalent radii and 0.7 Å of both atoms' shortest: Se–Cd 1.7 per nm² at 2.70–2.75 Å, Sm–Te 1.7 per nm² at 3.26–3.27 Å, Rb–Te 2.5 per nm² at 3.40–4.02 Å", "structure": {"cell_A": [[9.23, 0.0, 0.0], [0.0, 13.054, 0.0], [0.0, 0.0, 53.76]], "symbols": "Cd Te Cd Te Cd Te Cd Te Cd Te Cd Te Cd Te Cd Te Cd Te Cd Te Cd Te Cd Te Cd Te Cd Te Cd Te Cd Te Cd Te Cd Te Cd Te Cd Te Cd Te Cd Te Cd Te Cd Te Cd Te Cd Te Cd Te Cd Te Cd Te Cd Te Cd Te Cd Te Cd Te Cd Te Cd Te Cd Te Cd Te Cd Te Cd Te Cd Te Se Rb Sm Se Se Rb Sm Se Se Rb Sm Se Se Rb Sm Se Se Rb Sm Se Se Rb Sm Se Se Rb Sm Se Se Rb Sm Se Se Rb Sm Se Se Rb Sm Se Se Rb Sm Se Se Rb Sm Se Se Rb Sm Se Se Rb Sm Se Se Rb Sm Se Se Rb Sm Se Se Rb Sm Se Se Rb Sm Se", "substrate_atoms": 80, "positions_from_the_learned_potential_A": [[2.3, 3.73, 7.78], [9.23, 5.04, 6.97], [9.23, 12.99, 9.39], [2.3, 1.58, 9.52], [2.31, 3.26, 11.78], [0.0, 4.9, 11.78], [0.0, 6.53, 14.09], [2.31, 1.63, 14.09], [2.31, 3.26, 16.4], [0.0, 4.9, 16.4], [0.0, 0.0, 18.7], [2.31, 1.63, 18.7], [2.31, 3.26, 21.01], [0.0, 4.9, 21.01], [0.0, 0.0, 23.32], [2.31, 1.63, 23.32], [2.16, 3.28, 25.61], [9.19, 5.04, 25.81], [0.02, 12.9, 28.11], [2.21, 1.7, 27.94], [2.3, 10.26, 7.78], [9.23, 11.57, 6.97], [9.23, 6.46, 9.39], [2.3, 8.11, 9.52], [2.31, 9.79, 11.78], [0.0, 11.42, 11.78], [0.0, 13.05, 14.09], [2.31, 8.16, 14.09], [2.31, 9.79, 16.4], [0.0, 11.42, 16.4], [0.0, 6.53, 18.7], [2.31, 8.16, 18.7], [2.31, 9.79, 21.01], [0.0, 11.42, 21.01], [0.0, 6.53, 23.32], [2.31, 8.16, 23.32], [2.24, 9.78, 25.58], [0.06, 11.51, 25.66], [9.16, 6.93, 28.0], [2.4, 8.24, 27.88], [6.92, 3.73, 7.78], [4.61, 5.04, 6.97], [4.61, 12.99, 9.39], [6.92, 1.58, 9.52], [6.92, 3.26, 11.78], [4.62, 4.9, 11.78], [4.62, 6.53, 14.09], [6.92, 1.63, 14.09], [6.92, 3.26, 16.4], [4.62, 4.9, 16.4], [4.62, 0.0, 18.7], [6.92, 1.63, 18.7], [6.92, 3.26, 21.01], [4.62, 4.9, 21.01], [4.62, 0.0, 23.32], [6.92, 1.63, 23.32], [7.05, 3.21, 25.68], [4.64, 4.77, 25.59], [4.53, 0.37, 27.33], [6.93, 1.53, 28.0], [6.92, 10.26, 7.78], [4.61, 11.57, 6.97], [4.61, 6.46, 9.39], [6.92, 8.11, 9.52], [6.92, 9.79, 11.78], [4.62, 11.42, 11.78], [4.62, 13.05, 14.09], [6.92, 8.16, 14.09], [6.92, 9.79, 16.4], [4.62, 11.42, 16.4], [4.62, 6.53, 18.7], [6.92, 8.16, 18.7], [6.92, 9.79, 21.01], [4.62, 11.42, 21.01], [4.62, 6.53, 23.32], [6.92, 8.16, 23.32], [7.02, 9.94, 25.48], [4.59, 11.35, 25.52], [4.75, 6.98, 27.21], [6.88, 8.57, 27.92], [5.02, 9.46, 46.79], [2.25, 11.64, 46.78], [6.79, 11.64, 46.32], [8.78, 0.76, 46.34], [6.86, 11.64, 43.58], [4.15, 0.76, 43.5], [8.85, 0.76, 43.48], [1.51, 11.64, 43.27], [8.75, 9.5, 40.58], [6.07, 11.61, 40.38], [1.46, 11.61, 40.38], [3.4, 0.67, 40.18], [1.47, 11.68, 37.42], [8.02, 0.73, 37.22], [3.41, 0.73, 37.22], [5.35, 11.54, 37.02], [3.35, 9.43, 34.36], [0.66, 11.6, 34.04], [5.31, 11.58, 34.09], [7.22, 0.71, 33.94], [5.26, 11.6, 31.22], [2.58, 0.7, 31.14], [7.17, 0.87, 31.09], [9.02, 11.66, 30.52], [5.02, 5.11, 46.79], [2.25, 7.29, 46.78], [6.79, 7.28, 46.32], [8.78, 9.46, 46.34], [6.86, 7.29, 43.58], [4.15, 9.46, 43.5], [8.85, 9.47, 43.48], [1.51, 7.29, 43.27], [8.75, 5.15, 40.58], [6.07, 7.26, 40.38], [1.46, 7.26, 40.38], [3.4, 9.37, 40.18], [1.47, 7.32, 37.42], [8.02, 9.43, 37.22], [3.41, 9.44, 37.22], [5.35, 7.19, 37.02], [3.34, 5.06, 34.36], [0.73, 7.2, 34.05], [5.24, 7.23, 34.12], [7.25, 9.4, 33.85], [5.22, 7.16, 31.28], [2.57, 9.49, 31.03], [7.09, 9.36, 31.0], [9.05, 7.09, 30.77], [5.02, 0.76, 46.79], [2.25, 2.94, 46.78], [6.79, 2.93, 46.32], [8.78, 5.11, 46.34], [6.86, 2.94, 43.58], [4.15, 5.11, 43.5], [8.85, 5.12, 43.48], [1.51, 2.93, 43.27], [8.75, 0.8, 40.58], [6.07, 2.91, 40.38], [1.46, 2.91, 40.38], [3.4, 5.02, 40.18], [1.47, 2.97, 37.42], [8.02, 5.08, 37.22], [3.41, 5.09, 37.22], [5.35, 2.84, 37.02], [3.35, 0.69, 34.38], [0.7, 2.91, 34.15], [5.24, 2.88, 34.16], [7.21, 5.07, 34.06], [5.19, 2.94, 31.34], [2.59, 4.92, 30.25], [7.2, 4.98, 31.32], [9.06, 2.95, 30.97]], "relaxed_positions_A": [[2.3, 3.73, 7.78], [9.23, 5.04, 6.97], [9.23, 12.99, 9.39], [2.3, 1.58, 9.52], [2.31, 3.26, 11.78], [0.0, 4.9, 11.78], [0.0, 6.53, 14.09], [2.31, 1.63, 14.09], [2.31, 3.26, 16.4], [0.0, 4.9, 16.4], [0.0, 0.0, 18.7], [2.31, 1.63, 18.7], [2.31, 3.26, 21.01], [0.0, 4.9, 21.01], [0.0, 0.0, 23.32], [2.31, 1.63, 23.32], [2.16, 3.27, 25.62], [9.21, 5.06, 25.81], [0.01, 12.94, 28.12], [2.22, 1.72, 27.95], [2.3, 10.26, 7.78], [9.23, 11.57, 6.97], [9.23, 6.46, 9.39], [2.3, 8.11, 9.52], [2.31, 9.79, 11.78], [0.0, 11.42, 11.78], [0.0, 13.05, 14.09], [2.31, 8.16, 14.09], [2.31, 9.79, 16.4], [0.0, 11.42, 16.4], [0.0, 6.53, 18.7], [2.31, 8.16, 18.7], [2.31, 9.79, 21.01], [0.0, 11.42, 21.01], [0.0, 6.53, 23.32], [2.31, 8.16, 23.32], [2.24, 9.79, 25.58], [0.06, 11.51, 25.66], [9.18, 6.95, 28.05], [2.41, 8.26, 27.88], [6.92, 3.73, 7.78], [4.61, 5.04, 6.97], [4.61, 12.99, 9.39], [6.92, 1.58, 9.52], [6.92, 3.26, 11.78], [4.62, 4.9, 11.78], [4.62, 6.53, 14.09], [6.92, 1.63, 14.09], [6.92, 3.26, 16.4], [4.62, 4.9, 16.4], [4.62, 0.0, 18.7], [6.92, 1.63, 18.7], [6.92, 3.26, 21.01], [4.62, 4.9, 21.01], [4.62, 0.0, 23.32], [6.92, 1.63, 23.32], [7.07, 3.23, 25.66], [4.64, 4.75, 25.57], [4.55, 0.41, 27.33], [6.94, 1.58, 27.98], [6.92, 10.26, 7.78], [4.61, 11.57, 6.97], [4.61, 6.46, 9.39], [6.92, 8.11, 9.52], [6.92, 9.79, 11.78], [4.62, 11.42, 11.78], [4.62, 13.05, 14.09], [6.92, 8.16, 14.09], [6.92, 9.79, 16.4], [4.62, 11.42, 16.4], [4.62, 6.53, 18.7], [6.92, 8.16, 18.7], [6.92, 9.79, 21.01], [4.62, 11.42, 21.01], [4.62, 6.53, 23.32], [6.92, 8.16, 23.32], [7.01, 9.93, 25.49], [4.59, 11.36, 25.53], [4.71, 6.95, 27.21], [6.86, 8.51, 27.89], [4.96, 9.45, 46.91], [2.19, 11.63, 46.9], [6.73, 11.63, 46.44], [8.71, 0.75, 46.46], [6.8, 11.63, 43.7], [4.09, 0.75, 43.62], [8.78, 0.76, 43.59], [1.45, 11.63, 43.38], [8.68, 9.49, 40.7], [6.0, 11.6, 40.5], [1.39, 11.61, 40.49], [3.33, 0.66, 40.29], [1.4, 11.67, 37.54], [7.95, 0.72, 37.34], [3.34, 0.73, 37.34], [5.28, 11.54, 37.14], [3.28, 9.42, 34.4], [0.66, 11.59, 34.12], [5.28, 11.57, 34.17], [7.24, 0.69, 34.02], [5.25, 11.59, 31.24], [2.58, 0.69, 31.17], [7.19, 0.82, 31.14], [9.08, 11.63, 30.48], [4.96, 5.1, 46.91], [2.19, 7.28, 46.9], [6.73, 7.28, 46.44], [8.71, 9.46, 46.46], [6.8, 7.28, 43.7], [4.09, 9.45, 43.62], [8.78, 9.46, 43.59], [1.45, 7.28, 43.38], [8.68, 5.14, 40.7], [6.0, 7.25, 40.5], [1.39, 7.25, 40.49], [3.33, 9.36, 40.29], [1.4, 7.32, 37.54], [7.95, 9.43, 37.34], [3.34, 9.43, 37.34], [5.28, 7.19, 37.14], [3.28, 5.05, 34.4], [0.7, 7.19, 34.13], [5.21, 7.22, 34.18], [7.27, 9.39, 33.92], [5.21, 7.16, 31.28], [2.59, 9.47, 31.07], [7.13, 9.37, 31.04], [9.13, 7.09, 30.79], [4.96, 0.75, 46.91], [2.19, 2.93, 46.9], [6.73, 2.93, 46.44], [8.71, 5.1, 46.46], [6.8, 2.93, 43.7], [4.09, 5.1, 43.62], [8.78, 5.11, 43.59], [1.45, 2.93, 43.38], [8.68, 0.79, 40.7], [6.0, 2.9, 40.5], [1.39, 2.9, 40.49], [3.33, 5.01, 40.29], [1.4, 2.97, 37.54], [7.95, 5.07, 37.34], [3.34, 5.08, 37.34], [5.28, 2.83, 37.14], [3.29, 0.67, 34.43], [0.68, 2.9, 34.23], [5.21, 2.87, 34.23], [7.23, 5.06, 34.11], [5.18, 2.92, 31.35], [2.61, 4.92, 30.34], [7.22, 4.97, 31.32], [9.13, 2.9, 31.01]], "largest_force_eV_per_A": 0.067}, "run_times": ["structure search with the learned potential PET-MAD and D3 (152 atoms): 182 s on 16 vCPUs (AMD EPYC).", "r²SCAN+rVV10 potentials and edges of a bulk crystal in our DFT code, 2 runs (2 to 4 atoms): 4 to 5 s each on 16 vCPUs (AMD EPYC).", "HSE06 band edges of a bulk crystal in our DFT code (2 atoms): 9 s on 16 vCPUs (AMD EPYC).", "HSE06 band edges of a bulk crystal in our DFT code (4 atoms): 21 s on 16 vCPUs (AMD EPYC).", "r²SCAN+rVV10 relaxation of a slab in our DFT code, 3 runs (72 to 152 atoms): 128 to 2,155 s each on 16 vCPUs (Intel Xeon).", "r²SCAN+rVV10 single point of a slab in our DFT code, 3 runs (72 to 152 atoms): 32 to 290 s each on 16 vCPUs (AMD EPYC)."]}